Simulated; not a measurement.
{"film": "amorphous InGaZnO₄ (cooled at 270 K/ps)", "defect": "an oxygen vacancy", "series": "Oxygen vacancies in amorphous InGaZnO₄ (cooled at 270 K/ps), from site to site", "method": "Plane-wave PAW DFT in our DFT code, at the one k-point (¼, ¼, ¼) and at the film's own fixed lattice. r²SCAN found the structures, with the middle of a smooth cutoff at 330 eV in the searches and then at 540 eV. HSE06, DD-PBE0 and HISS are single points at those structures, at 510 eV. DD-PBE0 has 1/ε∞ = 0.279 of exact exchange, by the film's calculated ε∞, and HISS is a double range-separated hybrid. An even number of electrons was relaxed without spin, and then tested for a lower magnetic state in r²SCAN, but in the hybrids only at saddles with a narrow gap. \"HSE06, relaxed\" is no single point, but has each structure converged again in HSE06. At each charge DFT relaxed starting structures about the site, and for a full shell that stayed there a learned potential proposed more. The lowest form at the site was taken, which needn't be the lowest in the cell. Where hops were searched, it then settled, step by step, into any lower minimum that it reaches with its electrons kept, either over less than 0.2 eV or, if that minimum is no hop away, by a way no higher than its lowest hop. Values are for the settled form unless they say otherwise. A vacancy lies at that O site of the perfect film which is left over when all O are matched to those by the least movement, so it can move while trapped electrons stay on some of the same metals. An ionised one often settles at another site, and its main level then includes that move. Annealing, which wasn't done, would let an ionised one find lower sites and the glass close up further about it, and so raise its levels. A hop moves an O or H by over 1.5 Å to another site, or changes what an H is bonded to. It keeps any trapped electrons at every minimum and saddle on its way, and in r²SCAN has a barrier back of at least 0.15 eV. Its barrier is r²SCAN's highest saddle over the start, with no zero-point energy or correction for images. Where it has several, those within 0.1 eV of that one were tested too, and some lower ones, as where its prefactor is large. Its rate adds the waiting time over any of them that lengthens the wait by a quarter or more in some method. An untested one may still be the slowest. A rate is along that one way, and counts no time in any minimum but the start. A hop's end may fall further. A single hop may be undone, so these aren't the activation energies of diffusion. Climbing-image nudged elastic bands (NEBs) ran towards the likeliest neighbouring minima. A saddle was sought at each hump, and any that converged was relaxed down both sides, until saddles, or NEBs with no hump, joined the two ends, or a few rounds had run. The lowest hops found are given, with each sort of end in turn. Rates are from harmonic transition-state theory with quantum modes and no thermal expansion, times Skodje and Truhlar's tunnelling factor for a parabolic barrier. A prefactor is one saddle's rate divided by exp(−barrier/kT), so it includes the zero-point energy, which the barrier leaves out. Every method's rate has r²SCAN's prefactor, in which any other mode within 15 cm⁻¹ of zero counts as 15. The modes are the whole cell's, at the lower cutoff. Structures and charges are r²SCAN's. In, Ga and Zn count as bonded to O within 2.65, 2.35 and 2.5 Å, and to H within 2.45, 2.2 and 2.25. A bond to O is broken or made if it passes that by 0.15 Å on both sides. Coordinates are in Å from the O, the vacant site, the H or the middle of two H.", "film's_making": "The film is modelled by 8 cubic, periodic and stoichiometric cells of 168 atoms, with no surface and no hydrogen of their own. A learned potential cooled each from a melt, at 270 K/ps from 1,900 to 700 K, at no pressure. r²SCAN relaxed the cells to zero pressure, though a cube keeps a shear stress of about 1 GPa, and aged them: it put a vacancy (neutral, and +2) or a proton at each O, or a hydride beside each metal atom, relaxed, undid that and relaxed again, and kept any form that was over 0.04 eV lower with no O–O or metal–metal bond. A wider search can still find lower ones. A sputtered or ALD film isn't made so, and its structure may differ.", "known_errors": "At 34 sites r²SCAN's search was repeated with twice the effort and another seed. Of their 50 lowest barriers, 37 stayed within 0.05 eV. The rest moved by a median of 24%, and three several-fold, mostly as the defect began in another form. At the full cutoff and with opposite finite differences, 12 hops' r²SCAN prefactors moved by 0.08 of a decade (root mean square; 20%), but the harmonic approximation itself wasn't tested. Converged again in cells eight times as large, in r²SCAN at the lower cutoff, 61 barriers moved by 0.10 eV (root mean square; 12% of their mean), and most where the defect rearranges the film widely. Nine more had saddles whose filled level lay over r²SCAN's conduction edge or within 0.3 eV of it, and at least four of those ionised. Even with their electrons kept at the defect, the nine fell by 25% on average (17% in HSE06 at those structures), and two by over 75%. At the same structures, 31 r²SCAN barriers differed in VASP by 0.05 eV (root mean square; 6%). Against the RPA at the same structures, 36 barriers of defects with H were on average 12% lower in r²SCAN, and 7 to 8% in HSE06 and DD-PBE0, while HISS's scattered by 12%. For 24 of bare vacancies, the root mean square difference was 5% in HSE06 and DD-PBE0, 10% in r²SCAN and 14% in HISS. ", "lab_check": "We found no measured barrier or rate that is known to be this defect's, so these values are unchecked. Models of films' anneals and transistors' drift that were built on like calculations have missed their tests against measurements.", "cell": {"atoms": "In24 Ga24 Zn24 O96", "side_Å": 13.05, "film's_density_g/cm³": 5.75}, "site": "cell 2, site 107 (InGa2), an O that was chosen at random, apart from its cell's others, but its defect then led to a lower form of the cell, in which it needn't be a typical one", "charges": [{"charge": "+2", "start": {"vacant_O_site_in_the_perfect_film,_which_isn't_the_chosen_one": {"its_metals_(and_how_many_O_each_has)": "Ga at 1.98 Å (5 O), In at 2.11 Å (6 O), In at 2.13 Å (6 O), In at 2.29 Å (6 O)", "Bader_charge_e": -1.31, "electron's_potential_energy_over_the_mean_at_O_eV": 0.54}}, "search": "22 relaxations at neighbouring places, 21 NEBs and 26 saddles, after pooling with another search in this cell", "hops": [{"hop": "the vacancy moves", "saddles_on_the_way": 1, "film's_change": {"furthest_move": "O by 1.54 Å", "move_over_0.5_Å": "4 O, 1 Zn and 1 Ga", "bonds_broken": "3 In–O, 1 Ga–O and 1 Zn–O", "bonds_made": "3 In–O, 1 Ga–O and 2 Zn–O"}, "saddle": {"its_unstable_mode_moves_most": "O", "moving_O's_metals": "Ga at 1.83 Å (4 O), In at 2.12 Å (5 O)", "atoms_within_3.5_Å_of_the_moving_O_xyz": "O 0.00 0.00 0.00; Ga -1.35 -0.08 -1.22; In -0.03 0.67 2.01; Ga 0.89 -2.24 0.23; O 1.96 -1.02 1.11; Ga 2.45 0.28 -0.16; O -2.22 -1.67 -0.93; O 2.20 1.85 -1.06; O -0.65 -0.43 -2.96; O -2.62 1.27 -1.20; O -1.88 1.81 1.77; O 0.66 -2.71 -1.52; O 0.70 2.67 1.85; O 2.70 -0.55 -1.90; In 0.65 3.10 -1.44", "imaginary_wavenumber_cm⁻¹": 116}, "end": {"metals_about_the_emptied_site": "In2Ga"}, "end_over_the_start_eV": {"r²SCAN": 0.96, "HSE06": 1.01, "DD-PBE0": 1.04, "HISS": 1.19}, "barrier_eV": {"r²SCAN": 1.18, "HSE06": 1.35, "DD-PBE0": 1.41, "HISS": 1.71}, "barrier's_range_across_methods": {"eV": 0.52, "percent_of_their_mean": 37}, "zero-point_change_eV": -0.11, "rates": {"100 °C": {"prefactor_THz": 360.0, "log10_of_the_rate_per_second": {"r²SCAN": -1.4, "HSE06": -3.6, "DD-PBE0": -4.5, "HISS": -8.5}, "range_in_decades": 7.1}, "250 °C": {"prefactor_THz": 240.0, "log10_of_the_rate_per_second": {"r²SCAN": 3.0, "HSE06": 1.4, "DD-PBE0": 0.8, "HISS": -2.1}, "range_in_decades": 5.0}, "400 °C": {"prefactor_THz": 200.0, "log10_of_the_rate_per_second": {"r²SCAN": 5.4, "HSE06": 4.2, "DD-PBE0": 3.8, "HISS": 1.5}, "range_in_decades": 3.9}}, "notes": ["At the end, relaxing in HSE06 led to another structure, with a move of 1.1 Å, so that has no value."]}, {"hop": "the vacancy moves", "saddles_on_the_way": 2, "film's_change": {"furthest_move": "O by 2.85 Å", "move_over_0.5_Å": "2 O, 1 In, 1 Ga and 1 Zn", "bonds_broken": "3 In–O, 1 Ga–O and 3 Zn–O", "bonds_made": "5 In–O, 1 Ga–O and 1 Zn–O"}, "saddle": {"its_unstable_mode_moves_most": "O", "moving_O's_metals": "Ga at 1.80 Å (4 O), Ga at 2.04 Å (5 O), Zn at 2.23 Å (4 O), Zn at 2.47 Å (5 O)", "atoms_within_3.5_Å_of_the_moving_O_xyz": "O 0.00 0.00 0.00; Ga 0.08 -1.07 1.44; Ga 1.21 1.61 0.34; Zn 1.88 -0.85 -0.85; Zn -1.99 -0.72 -1.28; O 1.89 1.01 -1.36; Ga -2.02 1.64 -0.20; O -0.67 2.41 0.86; O 1.74 -1.83 0.82; O -1.45 1.24 -2.00; O -2.92 0.09 0.21; Zn 0.37 1.36 -2.60; O 0.77 -0.34 2.98; O 2.71 1.07 1.38; O -1.21 -1.97 2.35; O -1.36 -2.30 -2.14", "imaginary_wavenumber_cm⁻¹": 30}, "end": {"metals_about_the_emptied_site": "GaZn3"}, "end_over_the_start_eV": {"r²SCAN": 1.11, "HSE06": 1.2, "DD-PBE0": 1.21, "HISS": 1.23}, "barrier_eV": {"r²SCAN": 1.61, "HSE06": 1.76, "DD-PBE0": 1.8, "HISS": 2.02}, "barrier's_range_across_methods": {"eV": 0.4, "percent_of_their_mean": 22}, "zero-point_change_eV": -0.05, "rates": {"100 °C": {"prefactor_THz": 22.0, "log10_of_the_rate_per_second": {"r²SCAN": -8.5, "HSE06": -10.4, "DD-PBE0": -10.9, "HISS": -13.9}, "range_in_decades": 5.5}, "250 °C": {"prefactor_THz": 18.0, "log10_of_the_rate_per_second": {"r²SCAN": -2.3, "HSE06": -3.7, "DD-PBE0": -4.1, "HISS": -6.2}, "range_in_decades": 3.9}, "400 °C": {"prefactor_THz": 17.0, "log10_of_the_rate_per_second": {"r²SCAN": 1.1, "HSE06": 0.1, "DD-PBE0": -0.2, "HISS": -1.9}, "range_in_decades": 3.0}}, "notes": ["At the saddle, a run in relaxed HSE06 failed."]}, {"hop": "the vacancy moves", "saddles_on_the_way": 3, "film's_change": {"furthest_move": "O by 2.11 Å", "move_over_0.5_Å": "6 O, 1 Zn, 3 In and 1 Ga", "bonds_broken": "4 In–O, 1 Ga–O and 1 Zn–O", "bonds_made": "4 In–O, 4 Ga–O and 2 Zn–O"}, "saddle": {"its_unstable_mode_moves_most": "O", "moving_O's_metals": "Ga at 1.79 Å (4 O), In at 2.00 Å (4 O)", "atoms_within_3.5_Å_of_the_moving_O_xyz": "O 0.00 0.00 0.00; Ga 0.89 -1.19 1.00; In -0.95 1.74 -0.24; Zn -0.02 -1.62 -1.98; O 1.45 -2.07 -0.61; O -0.92 -1.91 1.58; Ga -2.35 -1.63 0.21; O 0.89 -0.09 -2.83; In 2.69 -0.47 -1.44; O -1.68 1.63 -2.10; O -1.85 -2.01 -1.58; O 0.63 3.16 -0.19; O -0.55 1.14 3.17; O 2.38 -1.39 2.08", "imaginary_wavenumber_cm⁻¹": 89}, "end": {"metals_about_the_emptied_site": "In2GaZn"}, "end_over_the_start_eV": {"r²SCAN": 1.57, "HSE06": 1.74, "DD-PBE0": 1.8, "HISS": 2.14}, "barrier_eV": {"r²SCAN": 1.82, "HSE06": 2.02, "DD-PBE0": 2.09, "HISS": 2.45}, "barrier's_range_across_methods": {"eV": 0.63, "percent_of_their_mean": 30}, "zero-point_change_eV": -0.13, "rates": {"100 °C": {"prefactor_THz": 280.0, "log10_of_the_rate_per_second": {"r²SCAN": -10.2, "HSE06": -12.8, "DD-PBE0": -13.8, "HISS": -18.6}, "range_in_decades": 8.4}, "250 °C": {"prefactor_THz": 170.0, "log10_of_the_rate_per_second": {"r²SCAN": -3.3, "HSE06": -5.2, "DD-PBE0": -5.9, "HISS": -9.4}, "range_in_decades": 6.0}, "400 °C": {"prefactor_THz": 130.0, "log10_of_the_rate_per_second": {"r²SCAN": 0.5, "HSE06": -1.0, "DD-PBE0": -1.5, "HISS": -4.2}, "range_in_decades": 4.7}}}, {"hop": "the vacancy moves", "saddles_on_the_way": 2, "film's_change": {"furthest_move": "O by 3.23 Å", "move_over_0.5_Å": "3 O, 1 Ga and 1 Zn", "bonds_broken": "3 In–O, 1 Ga–O and 1 Zn–O", "bonds_made": "4 In–O, 3 Ga–O and 1 Zn–O"}, "saddle": {"its_unstable_mode_moves_most": "O", "moving_O's_metals": "Ga at 1.99 Å (5 O), In at 2.08 Å (5 O), In at 2.25 Å (6 O)", "atoms_within_3.5_Å_of_the_moving_O_xyz": "O 0.00 0.00 0.00; Ga -1.24 -1.22 -0.98; In 1.64 -1.28 0.13; In -0.04 0.66 2.15; O -2.24 0.39 -1.10; O 0.52 -2.10 -1.47; Ga -1.05 1.49 -2.04; O 1.82 -0.32 2.04; O -2.09 0.11 1.94; In -2.85 1.48 0.63; O -2.21 -2.43 0.07; O 0.55 2.69 2.05; O -0.13 0.53 -3.43", "imaginary_wavenumber_cm⁻¹": 50}, "end": {"metals_about_the_emptied_site": "In2Ga"}, "end_over_the_start_eV": {"r²SCAN": 1.46, "HSE06": 1.51, "DD-PBE0": 1.5, "HISS": 1.57}, "barrier_eV": {"r²SCAN": 1.85, "HSE06": 1.91, "DD-PBE0": 1.94, "HISS": 2.12}, "barrier's_range_across_methods": {"eV": 0.27, "percent_of_their_mean": 14}, "zero-point_change_eV": -0.02, "rates": {"100 °C": {"prefactor_THz": 45.0, "log10_of_the_rate_per_second": {"r²SCAN": -11.4, "HSE06": -12.2, "DD-PBE0": -12.5, "HISS": -15.0}, "range_in_decades": 3.6}, "250 °C": {"prefactor_THz": 43.0, "log10_of_the_rate_per_second": {"r²SCAN": -4.2, "HSE06": -4.8, "DD-PBE0": -5.0, "HISS": -6.8}, "range_in_decades": 2.6}, "400 °C": {"prefactor_THz": 43.0, "log10_of_the_rate_per_second": {"r²SCAN": -0.2, "HSE06": -0.7, "DD-PBE0": -0.9, "HISS": -2.2}, "range_in_decades": 2.0}}}], "notes": ["At the start, relaxing in HSE06 led to another structure, with a move of 0.6 Å, so that has no value."]}, {"charge": "0", "start": {"vacant_O_site_in_the_perfect_film": {"its_metals_(and_how_many_O_each_has)": "Ga at 1.84 Å (4 O), Ga at 1.88 Å (5 O), In at 2.13 Å (5 O)", "Bader_charge_e": -1.3, "electron's_potential_energy_over_the_mean_at_O_eV": -0.4}, "trapped_electrons": {"of_the_highest_filled_level": "Ga with 3 O has 18% (and gains 0.52 e), In with 4 O has 17% (and gains 0.53 e)", "closest_of_those_metals": "Ga–In at 2.71 Å, against 3.31 in the perfect film"}}, "search": "13 relaxations at neighbouring places, 17 NEBs and 19 saddles", "ionising": "It can give electrons to the conduction band. In r²SCAN the lowest such way found has its top 0.08 eV over the start. That is only an upper bound, and has no rate, since the band lies well over its true edge at this k-point. That way is lower than any hop that was found at this charge, so in r²SCAN it would probably ionise first.", "hops": [{"hop": "the vacancy moves", "saddles_on_the_way": 2, "film's_change": {"furthest_move": "O by 2.78 Å", "move_over_0.5_Å": "2 O, 1 Zn and 1 Ga", "bonds_broken": "2 In–O and 3 Zn–O", "bonds_made": "2 In–O, 1 Ga–O and 2 Zn–O"}, "saddle": {"its_unstable_mode_moves_most": "O", "moving_O's_metals": "Ga at 1.77 Å (3 O), Ga at 1.89 Å (5 O), Zn at 2.22 Å (4 O)", "atoms_within_3.5_Å_of_the_moving_O_xyz": "O 0.00 0.00 0.00; Ga 1.07 1.31 0.54; Ga -0.36 -1.63 0.89; Zn 1.03 -1.43 -1.35; O -0.80 -2.22 -0.88; O -1.75 2.05 0.24; O 1.45 -2.31 0.46; O 0.33 -1.01 2.61; Zn -0.12 0.50 -2.86; O 0.96 2.70 -0.59; Ga -2.78 0.97 -0.83; O 2.50 0.93 1.56; O -2.04 0.41 -2.49; In -1.61 1.67 2.38; Zn -2.48 -1.57 -1.72", "imaginary_wavenumber_cm⁻¹": 147}, "end": {"trapped_electrons": {"of_the_highest_filled_level": "Zn with 3 O has 15% (and gains 0.44 e), Ga with 3 O has 12% (and gains 0.53 e), Zn with 3 O has 9% (and gains 0.25 e)", "closest_of_those_metals": "Zn–Ga at 2.57 Å, against 3.08 in the perfect film"}, "metals_about_the_emptied_site": "InGaZn2"}, "end_over_the_start_eV": {"r²SCAN": 0.61, "HSE06": 0.65, "DD-PBE0": 0.65, "HISS": 0.69, "HSE06, relaxed": 0.66}, "barrier_eV": {"r²SCAN": 2.0, "HSE06": 2.23, "DD-PBE0": 2.34, "HISS": 2.64, "HSE06, relaxed": 2.24}, "barrier's_range_across_methods": {"eV": 0.64, "percent_of_their_mean": 28}, "zero-point_change_eV": -0.08, "rates": {"100 °C": {"prefactor_THz": 1000.0, "log10_of_the_rate_per_second": {"HSE06": -15.1, "DD-PBE0": -16.6, "HISS": -20.6, "HSE06, relaxed": -15.2}, "range_in_decades": 5.6}, "250 °C": {"prefactor_THz": 810.0, "log10_of_the_rate_per_second": {"HSE06": -6.6, "DD-PBE0": -7.6, "HISS": -10.5, "HSE06, relaxed": -6.7}, "range_in_decades": 4.0}, "400 °C": {"prefactor_THz": 720.0, "log10_of_the_rate_per_second": {"HSE06": -1.8, "DD-PBE0": -2.7, "HISS": -4.9, "HSE06, relaxed": -1.9}, "range_in_decades": 3.1}}, "notes": ["At the saddle, in r²SCAN, the highest filled level lies over the conduction edge or within 0.3 eV of it, so in a larger cell the band may take its electrons."]}]}], "note_on_the_runs": "A run of rough relaxations has up to four, with the time of all and the steps of the longest.", "run_times": ["rough r²SCAN relaxations of a search, in our DFT code, 19 runs (167 atoms): 46 to 548 s each on 8 vCPUs (AMD EPYC).", "rough r²SCAN bands, with their saddles and descents, in our DFT code, 71 runs (167 atoms): 121 to 2,241 s each on 8 vCPUs (AMD EPYC).", "a rough r²SCAN saddle and its descents, in our DFT code (167 atoms): 360 s on 4 vCPUs (AMD EPYC 9755).", "r²SCAN saddle search and single point, in our DFT code, 6 runs (167 atoms): 279 to 444 s each on 8 vCPUs (AMD EPYC, AMD EPYC 9755).", "single points in HSE06, DD-PBE0, HISS, with the search for lower states, in our DFT code, 2 runs (167 atoms): 39 s each on one H100.", "HSE06 saddle search and single point, in our DFT code (167 atoms): 32 s on one H100.", "r²SCAN relaxation and single point, in our DFT code, 5 runs (167 atoms): 235 to 306 s each on 8 vCPUs (AMD EPYC, AMD EPYC 9755).", "HSE06 relaxation and single point, in our DFT code (167 atoms): 24 s on one H100.", "the whole cell's rough r²SCAN force constants, by finite differences, in our DFT code, 6 runs (167 atoms): 149 to 211 s each on one H200.", "the whole cell's rough r²SCAN force constants, by finite differences, in our DFT code (167 atoms): 160 s on one H100.", "single points in HSE06, DD-PBE0, HISS, with the search for lower states, in our DFT code, 8 runs (167 atoms): 38 to 122 s each on one H200.", "HSE06 relaxation and single point, in our DFT code, 4 runs (167 atoms): 22 to 28 s each on one H200.", "HSE06 saddle search and single point, in our DFT code, 3 runs (167 atoms): 35 to 41 s each on one H200."]}